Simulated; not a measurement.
{"formula": "Al2AsSe4", "space_group": "P4/nnc", "property": "effective masses", "method": {"name": "r²SCAN+rVV10 without spin–orbit coupling or phonons, as the bare bands' conductivity masses, averaged over each edge's carriers at 300 K", "program": "The DFT code and BoltzTraP2 26.3.1", "known_error": "In our tests against HSE06 with spin–orbit coupling, r²SCAN's mean masses were 8% off for the electrons of 12 semiconductors and 13% off for the holes of nine, which were mostly too light."}, "notes": ["A carrier's mass is the harmonic mean over directions.", "The distance to the next band is the least at one k-point, among the states within 0.1 eV of the edge.", "Spin–orbit coupling splits a degenerate valence top, and can make the holes' density-of-states mass lighter.", "Coordinates of k are in the reciprocal axes of the conventional cell.", "The remaining notes are on the crystal's structure and ground state.", "The gap in r²SCAN+rVV10 is typically 20 to 30% too narrow, by our tests."], "values": {"electron_mass_mₑ": 0.68, "electron_masses_by_direction_mₑ": {"in the ab plane": 0.57, "along c": 1.1}, "electron_density_of_states_mass_mₑ": 1.5, "effective_density_of_conduction_states_at_300_K_per_cm3": 4.5e+19, "conduction_bottom_at": "near k = (0.17, 0.17, 0)", "distance_to_the_next_conduction_band_eV": 0.03, "hole_mass_mₑ": 1.6, "hole_masses_by_direction_mₑ": {"in the ab plane": 1.2, "along c": 4.4}, "hole_density_of_states_mass_mₑ": 3.6, "effective_density_of_valence_states_at_300_K_per_cm3": 1.7e+20, "valence_top_at": "M", "distance_to_the_next_valence_band_eV": 0.0}, "structure": {"origin_choice": 2, "cell": {"a": 7.473, "c": 12.49}, "sites": [["Al", "4c", 0.25, 0.75, 0.75], ["Al", "4d", 0.25, 0.75, 0], ["As", "4e", 0.25, 0.25, 0.1425], ["Se", "16k", 0.0749, 0.5792, 0.6262]], "relaxed_in": "r²SCAN+rVV10", "starting_structure": "a guess, made by putting other elements into another crystal's structure, and relaxing or resizing it with learned potentials"}, "ground_state": {"method": "r²SCAN+rVV10", "program": "dft", "energy_above_hull_meV_per_atom": 40, "magnetic_order": "none"}, "notes_on_the_results": {"notes": ["Two bands meet at the valence top, to within 5 meV."]}, "run_times": {"this_property": ["r²SCAN+rVV10 single point with band energies, 6 runs (28 atoms, 18 k-points): from 13 s (bands at 16 k-points) to 97 s (bands at 320 k-points) on 16 vCPUs (AMD EPYC), summing to 6.1 min.", "r²SCAN+rVV10 single point with band energies (28 atoms, 18 k-points, bands at 2 k-points): 20 s on 4 vCPUs (AMD EPYC).", "BoltzTraP2, band interpolation and Boltzmann transport (28 atoms, 10 bands, 551 irreducible k-points): 9 s on 4 vCPUs (AMD EPYC).", "Together these used 1.7 vCPU-hours."]}}